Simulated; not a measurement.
{"formula": "Ba9As4S15", "space_group": "R3m", "property": "effective masses", "method": {"name": "r²SCAN+rVV10 without spin–orbit coupling or phonons, as the bare bands' conductivity masses, averaged over each edge's carriers at 300 K", "program": "The DFT code and BoltzTraP2 26.3.1", "known_error": "We have no test on bands as narrow as its holes', whose masses depend strongly on the functional, and whose real carriers often hop as small polarons, while in our tests the electrons' masses of 12 semiconductors were 8% off HSE06's."}, "notes": ["A carrier's mass is the harmonic mean over directions.", "The distance to the next band is the least at one k-point, among the states within 0.1 eV of the edge.", "Coordinates of k are in the reciprocal axes of the conventional cell.", "The remaining notes are on the crystal's structure and ground state.", "The gap in r²SCAN+rVV10 is typically 20 to 30% too narrow, by our tests."], "values": {"electron_mass_mₑ": 1.4, "electron_masses_by_direction_mₑ": {"in the ab plane": 1.9, "along c": 0.9}, "electron_density_of_states_mass_mₑ": 2.7, "effective_density_of_conduction_states_at_300_K_per_cm3": 1.1e+20, "conduction_bottom_at": "near k = (0.11, 0.89, 0.08)", "distance_to_the_next_conduction_band_eV": 0.41, "hole_mass_mₑ": 3.3, "hole_masses_by_direction_mₑ": {"in the ab plane": 3.5, "along c": 2.9}, "hole_density_of_states_mass_mₑ": 4.3, "effective_density_of_valence_states_at_300_K_per_cm3": 2.2e+20, "valence_top_at": "near k = (0, 0.04, 0.21)", "distance_to_the_next_valence_band_eV": 0.0}, "structure": {"cell": {"a": 18.837, "c": 8.073}, "sites": [["Ba", "9b", 0.0854, 0.9146, 0], ["Ba", "18c", 0.1063, 0.4251, 0.1574], ["As", "3a", 0, 0, 0.5994], ["As", "9b", 0.1937, 0.8063, 0.7281], ["S", "9b", 0.1468, 0.8532, 0.2972], ["S", "9b", 0.2514, 0.7486, 0.8905], ["S", "9b", 0.2711, 0.7289, 0.3926], ["S", "18c", 0.02, 0.4188, 0.5018]], "relaxed_in": "r²SCAN+rVV10", "starting_structure": "a guess, made by putting other elements into another crystal's structure, and relaxing or resizing it with learned potentials"}, "ground_state": {"method": "r²SCAN+rVV10", "program": "dft", "energy_above_hull_meV_per_atom": 7, "magnetic_order": "none"}, "run_times": {"this_property": ["r²SCAN+rVV10 single point with band energies, 6 runs (28 atoms, 3×3×3 k-mesh): from 14 s (bands at 2 k-points) to 3.2 min (bands at 320 k-points) on 16 vCPUs (AMD EPYC), summing to 10 min.", "BoltzTraP2, band interpolation and Boltzmann transport (28 atoms, 9 bands, 321 irreducible k-points): 4 s on 4 vCPUs (Intel Xeon).", "Together these used 2.8 vCPU-hours."]}}